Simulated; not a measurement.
{"material": "Fm-3m Co₂FeAl(111) on R-3 CrCl₃(0001)", "family": "metals on semiconductors and insulators", "design": {"substrate": "CrCl3", "film": "Co2FeAl", "fit": 1}, "method": "One abrupt interface between two stoichiometric slabs in vacuum, at 0 K, with the film strained to the substrate. Indices are on the axes of each space group's standard setting. Each crystal was relaxed beforehand in r²SCAN+rVV10 in VASP. The learned potential PET-MAD ranked its faces and endings, and with D3 chose the arrangement, and but for magnetic metals and some other magnets set the film's thinning and inner displacements and each slab's far face, which DFT holds as they are. r²SCAN+rVV10 in our DFT code (PAW, 480 eV, dipole correction) relaxed up to 6 Å on each side of the interface, and the same atoms of each slab alone, for up to three pairs of endings. The values are those of the pair with the highest work of separation less the cost of its two cuts, which is the potential's less what the bare slabs gain in DFT. Band edges are those of the unstrained bulk crystals in HSE06, plus any spin–orbit shift from r²SCAN in VASP, lined up by the atoms' potentials in each slab's middle, and followed to the interface along any field there.", "check_against_measurements": {"summary": "The barriers were compared with published measurements on 249 pairs, whatever face was measured and with a pair's two barriers related by its measured gap, and were 0.45 eV off for electrons and 0.53 for holes (root mean square), with the largest misses on wide gaps. Their differences between two substrates under one metal beat predicting none, though for electrons only narrowly without the gaps of over 5 eV, but those between two metals on one substrate didn't: they were 0.44 eV off against 0.38, though 70% of those measured at 0.2 eV or more had the right sign. The works were compared with those of 62 pairs, mostly from liquid drops on ceramics or glass and then raised by 28% (the median by which the solid metals' calculated surface energies exceed their liquids' measured surface tensions), and were 0.76 J/m² too high on average, most of all on nitrides, SiC and diamond, and their differences were worse than predicting none (1.04 against 0.54 J/m²). The dipole is unchecked. Where two metals' barriers were calculated to differ by 0.65 eV or more, the measured difference was typically a third of that, so a ranking of metals is the calculation's, and may not hold in real contacts. The 25 electron barriers that were calculated at 0.6 eV or less, with 1.5 eV or more for holes, were 0.5 eV too low on average. About a fifth of the library was added after this comparison: most of its magnets, ordered alloys and semimetals, every crystal of over 24 atoms, and those with Pr, Nd or a noble gas. Eleven electron barriers with those metals, seven of them Cr's, were then 0.77 eV off, or 0.43 without Cr on BN, which was 2.2 eV too low. Three more were stopped unfinished.", "properties": {"electron barrier": {"bar": "missed, with an error in a change of substrate of 0.63 eV, against a bar of 0.40 and 1.31 for predicting no change", "least_change_taken_as_resolved": "0.65 eV"}, "hole barrier": {"bar": "missed, with an error in a change of substrate of 0.80 eV, against a bar of 0.40 and 1.71 for predicting no change", "least_change_taken_as_resolved": "0.8 eV"}}, "failed": {"a barrier's change between two metals on one substrate": "an error of 0.44 eV, against a bar of 0.40 and 0.38 for predicting no change", "work of separation": "an error in a change of 1.04 J/m², against a bar of 0.45 and 0.54 for predicting no change"}}, "known_limit": "Against measurements of liquid metals on crystals with a gap, this method's works of separation did worse than predicting no change. They are those of ideal, clean faces, and can be many times the measured ones, above all on diamond, SiC and nitrides. Our DFT code often warns that a k-mesh, which is shifted off Γ, lacks the crystal's symmetry. For 107 bulk crystals with that warning, the HSE06 gaps were within 0.1 eV of VASP's. Its effect on the slabs is untested.", "warnings": ["HSE06 can miss a magnet's gap by over 1 eV. It makes those of iron(III)'s and chromium(III)'s oxides too wide, and those of manganese(II)'s compounds too narrow.", "Only one relative direction of the two magnets' spins was tried, with their net moments parallel.", "Nothing tests how far the two crystals would react in time, or whether this interface could be grown. Other faces, endings or oxygen contents can give very different values."], "substrate": {"formula": "CrCl3", "space_group": "R-3", "lattice_lengths_A": [5.952, 5.952, 17.203], "face": "(0001)", "cells_in_the_ending": 1, "outer_planes_before_relaxing": "Cl₃, Cr₂ at 1.3 Å, Cl₃ at 2.7 Å", "on_the_relaxed_bare_face": "each element's outermost atom lies at a depth of 0.0 Å for Cl and 1.3 Å for Cr", "hse06_gap_eV": 3.91, "r2scan_rvv10_gap_without_spin_orbit_coupling_eV": 2.43, "spin_orbit_coupling_included": false, "bare_ionisation_energy_eV": 8.34, "bare_electron_affinity_eV": 4.43}, "film": {"formula": "Co2FeAl", "space_group": "Fm-3m", "lattice_lengths_A": [5.644, 5.644, 5.644], "face": "(111)", "cells_in_the_ending": 1, "outer_planes_before_relaxing": "Co, Fe at 0.8 Å, Co at 1.6 Å, Al at 2.4 Å", "on_the_relaxed_bare_face": "each element's outermost atom lies at a depth of 0.0 Å for Co, 0.9 Å for Fe and 2.4 Å for Al", "note": "The lattice lengths are the unstrained crystal's, and the bare levels the strained film's.", "bare_work_function_eV": 3.94}, "fit": "7 cells of Co₂FeAl(111) on 3 of CrCl₃(0001), with [3-1-2] along [10-10], in 92.0 Å² and 208 atoms; the film is strained by −2.4% and −2.4% in the plane and +2.6% along its normal", "values": {"electron_barrier_eV": 1.11, "hole_barrier_eV": 2.8, "work_of_separation_J_per_m2": 1.05, "shortest_distance_across_A": 2.28, "interface_dipole_eV": -1.6}, "standard_errors": {}, "definitions": {"electron_barrier_eV": "The substrate's conduction edge less the Fermi level.", "hole_barrier_eV": "The Fermi level less the substrate's valence edge.", "work_of_separation_J_per_m2": "The energy to part the interface into two relaxed slabs, with the film still strained.", "shortest_distance_across_A": "The shortest distance between an atom of the substrate and one of the film.", "interface_dipole_eV": "How far joining raises the film's levels against the substrate's, from where a common vacuum level puts them."}, "search": ["the learned potential PET-MAD, with D3's dispersion, relaxed 48 placings of 3 pairs of endings, and has a work of separation of 0.34 J/m² for this one", "CrCl₃ ends, before relaxing and in one cell of its face, in Cl₃, Cr₂ at 1.3 Å, Cl₃ at 2.7 Å", "Co₂FeAl ends, before relaxing and in one cell of its face, in Co, Fe at 0.8 Å, Co at 1.6 Å, Al at 2.4 Å", "the potential has no spin, and was given Al in place of Cr, Ni in place of Co and Cr in place of Fe", "in the search, magnetic CrCl₃ kept its bulk's structure throughout", "in the search, ferromagnetic Co₂FeAl kept its bulk's structure throughout"], "other_endings": ["in the same DFT with Co₂FeAl ending in Fe, Co at 0.8 Å, Al at 1.6 Å, Co at 2.4 Å, which ranks 0.44 J/m² behind: electron barrier 1.20 eV, hole barrier 2.72 eV, dipole −1.43 eV and work of separation 0.88 J/m², with a bare work function of 4.19 eV for Co₂FeAl and Co–Cl nearest across (its joined cell's furthest atom, of Cl, moved 0.78 Å)", "in the same DFT with Co₂FeAl ending in Al, Co at 0.8 Å, Fe at 1.6 Å, Co at 2.4 Å, which ranks 0.64 J/m² behind: electron barrier 0.89 eV, hole barrier 3.03 eV, dipole −1.01 eV and work of separation 0.41 J/m², with a bare work function of 4.30 eV for Co₂FeAl and Al–Cl nearest across (its joined cell's furthest atom, of Cl, moved 0.51 Å)"], "bonding": "shortest distance across 2.28 Å (Co–Cl, the film's atom first); contacts within 1.17 times their covalent radii and 0.7 Å of both atoms' shortest: Co–Cl 12.0 per nm² at 2.28–2.60 Å, Fe–Cl 3.3 per nm² at 2.48–2.69 Å", "magnetism": ["bulk CrCl₃ is ferromagnetic, with 3.0 µB on Cr and 3.0 µB for each formula unit, which came lowest from 8 collinear starts in VASP's r²SCAN before it was relaxed, though another nearly ties with it; longer and non-collinear orders weren't tried, and the real crystal's may differ", "in our DFT code's spheres, which differ from VASP's, its magnetic atoms nearest the interface have 2.7 to 3.3 µB on Cr, against 2.7 µB on Cr at the bare face; inside the slab they have 2.7 µB on Cr", "with spins started as in the bulk, the joined cell has 220.0 µB, and its parts 219.0"], "moments_of_the_structures_atoms_bohr_magnetons": [-0.01, -0.01, -0.01, 2.7, 2.7, -0.01, -0.01, -0.01, -0.01, -0.01, -0.01, 2.7, 2.7, -0.01, -0.01, -0.01, -0.01, -0.01, -0.01, 2.7, 2.7, -0.01, -0.01, -0.01, -0.01, -0.0, -0.01, 2.85, 3.25, 0.01, 0.01, 0.01, -0.01, -0.01, -0.01, 2.7, 2.7, -0.01, -0.01, -0.01, -0.01, -0.01, -0.01, 2.7, 2.7, -0.01, -0.01, -0.01, -0.01, -0.01, -0.01, 2.7, 2.7, -0.01, -0.01, -0.01, 0.03, 0.03, 0.03, 2.72, 3.18, 0.01, 0.01, 0.01, -0.01, -0.01, -0.01, 2.7, 2.7, -0.01, -0.01, -0.01, -0.01, -0.01, -0.01, 2.7, 2.7, -0.01, -0.01, -0.01, -0.01, -0.01, -0.01, 2.7, 2.7, -0.01, -0.01, -0.01, -0.01, -0.01, 0.02, 3.28, 3.21, 0.07, 0.06, 0.05, -0.11, 1.31, 2.85, 1.28, -0.08, 1.26, 2.91, 1.26, -0.08, 1.29, 2.89, 1.37, -0.08, 1.45, 2.95, 1.83, -0.11, 1.3, 2.85, 1.28, -0.08, 1.27, 2.92, 1.26, -0.08, 1.3, 2.88, 1.39, -0.08, 1.41, 2.96, 1.81, -0.11, 1.3, 2.85, 1.28, -0.08, 1.26, 2.91, 1.26, -0.08, 1.28, 2.89, 1.37, -0.08, 1.45, 2.95, 1.79, -0.11, 1.3, 2.85, 1.28, -0.08, 1.26, 2.91, 1.27, -0.08, 1.3, 2.89, 1.36, -0.08, 1.45, 2.93, 1.79, -0.11, 1.3, 2.85, 1.28, -0.08, 1.27, 2.91, 1.25, -0.08, 1.28, 2.88, 1.37, -0.08, 1.43, 2.94, 1.8, -0.11, 1.31, 2.85, 1.28, -0.08, 1.27, 2.91, 1.26, -0.08, 1.28, 2.89, 1.37, -0.08, 1.43, 2.95, 1.79, -0.11, 1.3, 2.85, 1.28, -0.08, 1.27, 2.92, 1.26, -0.08, 1.29, 2.89, 1.37, -0.08, 1.43, 2.94, 1.82], "structure": {"cell_A": [[8.927, 5.154, 0.0], [-8.927, 5.154, 0.0], [0.0, 0.0, 50.4]], "symbols": "Cl Cl Cl Cr Cr Cl Cl Cl Cl Cl Cl Cr Cr Cl Cl Cl Cl Cl Cl Cr Cr Cl Cl Cl Cl Cl Cl Cr Cr Cl Cl Cl Cl Cl Cl Cr Cr Cl Cl Cl Cl Cl Cl Cr Cr Cl Cl Cl Cl Cl Cl Cr Cr Cl Cl Cl Cl Cl Cl Cr Cr Cl Cl Cl Cl Cl Cl Cr Cr Cl Cl Cl Cl Cl Cl Cr Cr Cl Cl Cl Cl Cl Cl Cr Cr Cl Cl Cl Cl Cl Cl Cr Cr Cl Cl Cl Al Co Fe Co Al Co Fe Co Al Co Fe Co Al Co Fe Co Al Co Fe Co Al Co Fe Co Al Co Fe Co Al Co Fe Co Al Co Fe Co Al Co Fe Co Al Co Fe Co Al Co Fe Co Al Co Fe Co Al Co Fe Co Al Co Fe Co Al Co Fe Co Al Co Fe Co Al Co Fe Co Al Co Fe Co Al Co Fe Co Al Co Fe Co Al Co Fe Co Al Co Fe Co Al Co Fe Co Al Co Fe Co Al Co Fe Co Al Co Fe Co Al Co Fe Co", "substrate_atoms": 96, "positions_from_the_learned_potential_A": [[-0.88, 8.59, 7.66], [1.93, 6.77, 7.66], [-1.05, 5.25, 7.66], [-0.0, 6.87, 8.99], [-8.93, 5.15, 8.99], [0.88, 8.59, 10.32], [1.05, 5.25, 10.32], [-1.92, 6.78, 10.32], [2.1, 6.88, 13.39], [-7.0, 5.06, 13.39], [-4.03, 3.53, 13.39], [2.98, 5.15, 14.72], [-5.95, 3.44, 14.73], [3.86, 6.87, 16.06], [1.05, 8.69, 16.06], [-4.9, 5.06, 16.06], [-0.88, 5.16, 19.13], [-1.05, 8.49, 19.13], [1.92, 6.97, 19.13], [-5.95, 3.44, 20.46], [0.0, 6.87, 20.46], [-5.07, 5.15, 21.79], [4.02, 6.97, 21.79], [1.05, 8.49, 21.79], [-0.88, 8.59, 24.86], [1.93, 6.77, 24.86], [-1.05, 5.25, 24.86], [-0.0, 6.87, 26.19], [-8.93, 5.15, 26.2], [0.88, 8.59, 27.53], [1.05, 5.25, 27.53], [-1.92, 6.78, 27.53], [2.1, 3.44, 7.66], [-4.02, 6.77, 7.66], [-7.0, 5.25, 7.66], [2.98, 1.72, 8.99], [2.98, 5.15, 8.99], [3.86, 3.43, 10.32], [-4.91, 5.25, 10.32], [1.05, 1.62, 10.32], [-3.86, 6.88, 13.39], [4.91, 5.06, 13.39], [-1.05, 8.69, 13.39], [-2.98, 5.15, 14.72], [-2.98, 8.59, 14.73], [-2.1, 6.87, 16.06], [4.02, 3.53, 16.06], [7.0, 5.06, 16.06], [-6.83, 5.16, 19.13], [1.93, 3.34, 19.13], [-4.03, 6.97, 19.13], [5.95, 3.44, 20.46], [-5.95, 6.87, 20.46], [6.83, 5.15, 21.79], [-1.93, 6.97, 21.79], [4.03, 3.34, 21.79], [2.1, 3.44, 24.86], [-4.02, 6.77, 24.86], [-7.0, 5.25, 24.86], [2.98, 1.72, 26.19], [2.98, 5.15, 26.2], [3.86, 3.43, 27.53], [-4.91, 5.25, 27.53], [1.05, 1.62, 27.53], [-3.86, 3.44, 7.66], [-1.05, 1.62, 7.66], [4.9, 5.25, 7.66], [-2.98, 1.72, 8.99], [-2.98, 5.15, 8.99], [-2.1, 3.43, 10.32], [7.0, 5.25, 10.32], [4.03, 6.78, 10.32], [-0.88, 1.72, 13.39], [-1.05, 5.06, 13.39], [1.92, 3.53, 13.39], [-0.0, 0.0, 14.72], [0.0, 3.44, 14.73], [0.88, 1.71, 16.06], [-1.93, 3.53, 16.06], [1.05, 5.06, 16.06], [5.07, 5.16, 19.13], [-4.02, 3.34, 19.13], [-1.05, 1.81, 19.13], [-0.0, 3.44, 20.46], [-2.98, 1.72, 20.46], [0.88, 5.15, 21.79], [1.05, 1.82, 21.79], [-1.92, 3.34, 21.79], [-3.86, 3.44, 24.86], [-1.05, 1.62, 24.86], [4.9, 5.25, 24.86], [-2.98, 1.72, 26.19], [-2.98, 5.15, 26.2], [-2.1, 3.43, 27.53], [7.0, 5.25, 27.53], [4.03, 6.78, 27.53], [2.05, 7.55, 42.74], [-4.75, 3.13, 41.9], [-6.45, 4.61, 41.07], [2.05, 7.55, 40.23], [-4.75, 3.13, 39.4], [-6.45, 4.61, 38.56], [2.05, 7.55, 37.72], [-4.75, 3.13, 36.89], [-6.45, 4.61, 36.05], [2.05, 7.55, 35.22], [-4.75, 3.13, 34.38], [-6.45, 4.61, 33.55], [2.05, 7.55, 32.71], [-4.75, 3.13, 31.87], [-6.45, 4.61, 31.04], [2.05, 7.55, 30.2], [-0.5, 4.61, 42.74], [1.63, 5.34, 41.9], [-0.07, 6.81, 41.07], [-0.5, 4.61, 40.23], [1.63, 5.34, 39.4], [-0.07, 6.81, 38.56], [-0.5, 4.61, 37.72], [1.63, 5.34, 36.89], [-0.07, 6.81, 36.05], [-0.5, 4.61, 35.22], [1.63, 5.34, 34.38], [-0.07, 6.81, 33.55], [-0.5, 4.61, 32.71], [1.63, 5.34, 31.87], [-0.07, 6.81, 31.04], [-0.5, 4.61, 30.2], [3.33, 3.87, 42.74], [5.45, 4.61, 41.9], [3.75, 6.08, 41.07], [3.33, 3.87, 40.23], [5.45, 4.61, 39.4], [3.75, 6.08, 38.56], [3.33, 3.87, 37.72], [5.45, 4.61, 36.89], [3.75, 6.08, 36.05], [3.33, 3.87, 35.22], [5.45, 4.61, 34.38], [3.75, 6.08, 33.55], [3.33, 3.87, 32.71], [5.45, 4.61, 31.87], [3.75, 6.08, 31.04], [3.33, 3.87, 30.2], [5.88, 6.81, 42.74], [-0.92, 2.4, 41.9], [-2.62, 3.87, 41.07], [5.88, 6.81, 40.23], [-0.92, 2.4, 39.4], [-2.62, 3.87, 38.56], [5.88, 6.81, 37.72], [-0.92, 2.4, 36.89], [-2.62, 3.87, 36.05], [5.88, 6.81, 35.22], [-0.92, 2.4, 34.38], [-2.62, 3.87, 33.55], [5.88, 6.81, 32.71], [-0.92, 2.4, 31.87], [-2.62, 3.87, 31.04], [5.88, 6.81, 30.2], [0.78, 0.92, 42.74], [-6.02, 6.81, 41.9], [1.2, 3.13, 41.07], [0.78, 0.92, 40.23], [-6.02, 6.81, 39.4], [1.2, 3.13, 38.56], [0.78, 0.92, 37.72], [-6.02, 6.81, 36.89], [1.2, 3.13, 36.05], [0.78, 0.92, 35.22], [-6.02, 6.81, 34.38], [1.2, 3.13, 33.55], [0.78, 0.92, 32.71], [-6.02, 6.81, 31.87], [1.2, 3.13, 31.04], [0.78, 0.92, 30.2], [-4.32, 5.34, 42.74], [-2.2, 6.08, 41.9], [-3.9, 7.55, 41.07], [-4.32, 5.34, 40.23], [-2.2, 6.08, 39.4], [-3.9, 7.55, 38.56], [-4.32, 5.34, 37.72], [-2.2, 6.08, 36.89], [-3.9, 7.55, 36.05], [-4.32, 5.34, 35.22], [-2.2, 6.08, 34.38], [-3.9, 7.55, 33.55], [-4.32, 5.34, 32.71], [-2.2, 6.08, 31.87], [-3.9, 7.55, 31.04], [-4.32, 5.34, 30.2], [-1.77, 8.29, 42.74], [0.35, 9.02, 41.9], [7.58, 5.34, 41.07], [-1.77, 8.29, 40.23], [0.35, 9.02, 39.4], [7.58, 5.34, 38.56], [-1.77, 8.29, 37.72], [0.35, 9.02, 36.89], [7.58, 5.34, 36.05], [-1.77, 8.29, 35.22], [0.35, 9.02, 34.38], [7.58, 5.34, 33.55], [-1.77, 8.29, 32.71], [0.35, 9.02, 31.87], [7.58, 5.34, 31.04], [-1.77, 8.29, 30.2]], "relaxed_positions_A": [[-0.88, 8.59, 7.66], [1.93, 6.77, 7.66], [-1.05, 5.25, 7.66], [0.0, 6.87, 8.99], [-8.93, 5.15, 8.99], [0.88, 8.59, 10.32], [1.05, 5.25, 10.32], [-1.92, 6.78, 10.32], [2.1, 6.88, 13.39], [-7.0, 5.06, 13.39], [-4.03, 3.53, 13.39], [2.98, 5.15, 14.72], [-5.95, 3.44, 14.73], [3.86, 6.87, 16.06], [1.05, 8.69, 16.06], [-4.9, 5.06, 16.06], [-0.88, 5.16, 19.13], [-1.05, 8.49, 19.13], [1.92, 6.97, 19.13], [-5.95, 3.44, 20.46], [0.0, 6.87, 20.46], [-5.07, 5.15, 21.79], [4.02, 6.97, 21.79], [1.05, 8.49, 21.79], [-0.93, 8.57, 24.87], [1.91, 6.79, 24.87], [-1.05, 5.19, 24.9], [-0.02, 6.86, 26.14], [-8.9, 5.11, 26.14], [0.98, 8.51, 27.61], [0.92, 5.2, 27.62], [-1.94, 6.91, 27.6], [2.1, 3.44, 7.66], [-4.02, 6.77, 7.66], [-7.0, 5.25, 7.66], [2.98, 1.72, 8.99], [2.98, 5.15, 8.99], [3.86, 3.43, 10.32], [-4.91, 5.25, 10.32], [1.05, 1.62, 10.32], [-3.86, 6.88, 13.39], [4.91, 5.06, 13.39], [-1.05, 8.69, 13.39], [-2.98, 5.15, 14.72], [-2.98, 8.59, 14.73], [-2.1, 6.87, 16.06], [4.02, 3.53, 16.06], [7.0, 5.06, 16.06], [-6.83, 5.16, 19.13], [1.93, 3.34, 19.13], [-4.03, 6.97, 19.13], [5.95, 3.44, 20.46], [-5.95, 6.87, 20.46], [6.83, 5.15, 21.79], [-1.93, 6.97, 21.79], [4.03, 3.34, 21.79], [1.92, 3.31, 24.79], [-4.08, 6.88, 24.78], [-6.87, 5.18, 24.76], [2.94, 1.69, 26.03], [2.9, 5.1, 26.14], [3.89, 3.37, 27.52], [-5.0, 5.2, 27.52], [1.01, 1.68, 27.53], [-3.86, 3.44, 7.66], [-1.05, 1.62, 7.66], [4.9, 5.25, 7.66], [-2.98, 1.72, 8.99], [-2.98, 5.15, 8.99], [-2.1, 3.43, 10.32], [7.0, 5.25, 10.32], [4.03, 6.78, 10.32], [-0.88, 1.72, 13.39], [-1.05, 5.06, 13.39], [1.92, 3.53, 13.39], [0.0, 0.0, 14.72], [0.0, 3.44, 14.73], [0.88, 1.71, 16.06], [-1.93, 3.53, 16.06], [1.05, 5.06, 16.06], [5.07, 5.16, 19.13], [-4.02, 3.34, 19.13], [-1.05, 1.81, 19.13], [0.0, 3.44, 20.46], [-2.98, 1.72, 20.46], [0.88, 5.15, 21.79], [1.05, 1.82, 21.79], [-1.92, 3.34, 21.79], [-3.88, 3.38, 25.02], [-1.14, 1.62, 25.02], [4.84, 5.14, 24.89], [-3.04, 1.61, 26.34], [-3.0, 5.18, 26.17], [-2.07, 3.53, 28.15], [6.98, 5.19, 28.07], [3.99, 6.77, 27.95], [2.06, 7.53, 42.12], [-4.75, 3.11, 41.28], [-6.45, 4.59, 40.44], [2.06, 7.53, 39.61], [-4.75, 3.11, 38.77], [-6.45, 4.59, 37.94], [2.06, 7.53, 37.1], [-4.75, 3.11, 36.26], [-6.45, 4.59, 35.43], [2.06, 7.53, 34.6], [-4.74, 3.12, 33.79], [-6.44, 4.59, 32.98], [2.06, 7.54, 32.1], [-4.74, 3.13, 31.27], [-6.44, 4.6, 30.58], [2.04, 7.57, 29.61], [-0.5, 4.59, 42.12], [1.63, 5.32, 41.28], [-0.07, 6.8, 40.44], [-0.5, 4.59, 39.61], [1.63, 5.32, 38.77], [-0.07, 6.8, 37.94], [-0.5, 4.59, 37.1], [1.63, 5.32, 36.26], [-0.07, 6.8, 35.43], [-0.49, 4.59, 34.6], [1.63, 5.33, 33.79], [-0.07, 6.8, 32.97], [-0.48, 4.59, 32.11], [1.65, 5.33, 31.27], [-0.07, 6.8, 30.57], [-0.44, 4.58, 29.62], [3.33, 3.85, 42.12], [5.46, 4.59, 41.28], [3.76, 6.06, 40.44], [3.33, 3.85, 39.61], [5.46, 4.59, 38.77], [3.76, 6.06, 37.94], [3.33, 3.85, 37.1], [5.46, 4.59, 36.26], [3.76, 6.06, 35.43], [3.33, 3.85, 34.61], [5.46, 4.59, 33.79], [3.76, 6.07, 32.96], [3.33, 3.86, 32.14], [5.45, 4.59, 31.28], [3.76, 6.08, 30.55], [3.33, 3.84, 29.68], [5.88, 6.8, 42.12], [-0.92, 2.38, 41.28], [-2.62, 3.85, 40.44], [5.88, 6.8, 39.61], [-0.92, 2.38, 38.77], [-2.62, 3.85, 37.94], [5.88, 6.8, 37.1], [-0.92, 2.38, 36.26], [-2.62, 3.85, 35.43], [5.88, 6.8, 34.6], [-0.92, 2.38, 33.79], [-2.61, 3.85, 32.97], [5.89, 6.8, 32.11], [-0.9, 2.37, 31.28], [-2.59, 3.85, 30.55], [5.89, 6.81, 29.62], [0.78, 0.91, 42.12], [-6.02, 6.8, 41.28], [1.2, 3.11, 40.44], [0.78, 0.91, 39.61], [-6.02, 6.8, 38.77], [1.2, 3.11, 37.94], [0.78, 0.91, 37.1], [-6.02, 6.8, 36.26], [1.2, 3.11, 35.43], [0.78, 0.9, 34.61], [-6.02, 6.8, 33.79], [1.21, 3.12, 32.98], [0.78, 0.9, 32.14], [-6.01, 6.8, 31.3], [1.22, 3.11, 30.6], [0.8, 0.92, 29.68], [-4.32, 5.32, 42.12], [-2.2, 6.06, 41.28], [-3.9, 7.53, 40.44], [-4.32, 5.32, 39.61], [-2.2, 6.06, 38.77], [-3.9, 7.53, 37.94], [-4.32, 5.32, 37.1], [-2.2, 6.06, 36.26], [-3.9, 7.53, 35.43], [-4.32, 5.32, 34.61], [-2.19, 6.06, 33.79], [-3.89, 7.54, 32.98], [-4.31, 5.33, 32.14], [-2.19, 6.06, 31.27], [-3.9, 7.53, 30.59], [-4.32, 5.34, 29.69], [-1.77, 8.27, 42.12], [0.35, 9.0, 41.28], [7.58, 5.32, 40.44], [-1.77, 8.27, 39.61], [0.35, 9.0, 38.77], [7.58, 5.32, 37.94], [-1.77, 8.27, 37.1], [0.35, 9.0, 36.26], [7.58, 5.32, 35.43], [-1.77, 8.27, 34.6], [0.35, 9.01, 33.79], [7.58, 5.32, 32.97], [-1.77, 8.27, 32.11], [0.35, 9.02, 31.26], [7.57, 5.32, 30.55], [-1.79, 8.25, 29.61]], "largest_force_eV_per_A": 0.063}, "notes_on_the_results": {"warnings": ["Real CrCl₃ is an antiferromagnet, whose ferromagnetic layers alternate in direction."]}, "run_times": ["structure search with the learned potential PET-MAD and D3 (208 atoms): 157 s on 16 vCPUs (AMD EPYC).", "r²SCAN+rVV10 potentials and edges of a bulk crystal in our DFT code (8 atoms): 11 s on 16 vCPUs (AMD EPYC).", "HSE06 band edges of a bulk crystal in our DFT code (8 atoms): 15 s on 16 vCPUs (AMD EPYC).", "r²SCAN+rVV10 relaxation of a slab in our DFT code (208 atoms): 3,658 s on 60 vCPUs (Intel Xeon).", "r²SCAN+rVV10 relaxation of a slab in our DFT code, 11 runs (96 to 208 atoms): 92 to 4,183 s each on 16 vCPUs (AMD EPYC, Intel Xeon).", "r²SCAN+rVV10 single point of a slab in our DFT code, 6 runs (96 to 208 atoms): 22 to 1,109 s each on 16 vCPUs (AMD EPYC, Intel Xeon).", "r²SCAN+rVV10 single point of a slab in our DFT code (208 atoms): 422 s on 60 vCPUs (Intel Xeon).", "r²SCAN+rVV10 relaxation of a slab in our DFT code, with no result as it stopped with an error, 2 runs: 573 to 781 s each on 16 vCPUs (Intel Xeon).", "r²SCAN+rVV10 single point of a slab in our DFT code, with no result as it stopped with an error, 2 runs: 624 to 744 s each on 16 vCPUs (Intel Xeon)."]}